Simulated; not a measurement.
{"property": "energy of slip along a plane", "host": "ZnS", "host_structure": "zinc-blende", "slip": "slip by 1/6[1 1 -2] on (1 1 1), in the glide set", "condition": "10×10²⁰ free holes per cm³", "series": ["The slip by 1/6[1 1 -2] on (1 1 1), in the glide set in zinc-blende ZnS, by free carriers"], "definition": "It's the generalised stacking-fault energy: the excess over the perfect crystal, for each unit of area, as the crystal above a plane slips on that below. Its highest value is the unstable fault energy, and isn't a dislocation's Peierls barrier. On the straight path the atoms and the cell relax only along the normal. No atom relaxes along the vector, and the plane keeps its smallest cell, so a lower route may exist. The carriers have a uniform background of opposite charge in place of dopants, in the neutral crystal's lattice. The smearing weakens their binding, and a deep level can draw only on the carriers of this short cell.", "method": "r²SCAN, with plane waves and PAW, in a leaning periodic cell of 14 atoms with no vacuum, and one slip plane in its 22 Å. The learned potential PET-MAD mapped 99 shifts, up to 0.8 Å to either side of the straight path, in the unstrained neutral crystal. It found no route over 4% lower, and r²SCAN's top fell by under 2% when it was shaken and freed sideways. The plane waves faded out smoothly about a cutoff of 360 eV, with Gaussian smearing of 0.1 eV, and energies are taken to zero width. It was relaxed on 10×10×1 (generalised) k-points, and its energy is on 21×21×2 (generalised). The DFT code's search for lower electronic states ran on each final structure, and included magnetic ones. HSE06, PBEsol and LDA repeated the highest points and the end as single points on r²SCAN's structures, at 300, 300 and 300 eV. The structures were scaled by 0.994 for PBEsol and 0.983 for LDA, which brings the pure host to that functional's own volume. HSE06 took the coarser mesh, and its energies add r²SCAN's change from that to the finer one. There is no spin–orbit coupling, and no vibration or temperature. Neighbours are listed out to 2.85 Å, or to 1.22 times the nearest one's distance if that is more.", "known_errors": "The energy of slip hasn't been checked against measurements. Cells half as long again moved six curves' tops by 0.3% on average. A search on a wider grid, with about four times the points, found no lower unbroken path for any of 20 curves drawn at random. The effect of strain or of carriers hasn't been checked against measurements.", "geometry_r2SCAN": {"vector_in_the_printed_cells_ang": [1.906, 1.1, 0.0], "its_length_ang": 2.201, "gap_between_the_atomic_planes_ang": 0.778}, "straight_path": {"highest_energy_mJ_per_m2": {"r2SCAN": 707, "HSE06": 665, "PBEsol": 738, "LDA": 818}, "agreement": "The methods agree on the sign. They span 153, or 21% of their mean size.", "its_share_of_the_vector": 0.5, "steepest_slope_r2SCAN_GPa": 11.01, "curve_r2SCAN": {"share_of_the_vector": [0.1, 0.2, 0.3, 0.4, 0.5, 0.6, 0.7, 0.8, 0.9, 1.0], "energy_mJ_per_m2": [136, 371, 562, 672, 707, 673, 564, 377, 146, 13.6], "restoring_stress_GPa": [10.06, 10.18, 6.84, 3.24, 0.02, -3.18, -6.74, -10.03, -9.85, 0.0], "expansion_along_the_normal_ang": [0.06, 0.14, 0.22, 0.28, 0.29, 0.28, 0.23, 0.15, 0.08, 0.02], "shortest_distance_across_the_plane_ang": ["S–Zn 2.26", "S–Zn 2.23", "S–Zn 2.22", "S–Zn 2.21", "S–Zn 2.21", "S–Zn 2.21", "S–Zn 2.22", "S–Zn 2.23", "S–Zn 2.26", "S–Zn 2.34"]}, "at_the_highest_point_r2SCAN": {"on_the_coarser_mesh_mJ_per_m2": 705, "nearest_inequivalent_atoms": [{"element": "S", "height_ang": -3.66, "neighbours_ang": "4 Zn at 2.335", "bader_charge_e": -0.93}, {"element": "Zn", "height_ang": -2.88, "neighbours_ang": "1 S at 2.323, 3 S at 2.334", "bader_charge_e": 0.99}, {"element": "S", "height_ang": -0.56, "neighbours_ang": "2 Zn at 2.211, 1 Zn at 2.323", "bader_charge_e": -0.9}, {"element": "Zn", "height_ang": 0.56, "neighbours_ang": "2 S at 2.211, 1 S at 2.274", "bader_charge_e": 0.96}, {"element": "S", "height_ang": 2.83, "neighbours_ang": "1 Zn at 2.274, 3 Zn at 2.344", "bader_charge_e": -0.95}, {"element": "Zn", "height_ang": 3.64, "neighbours_ang": "1 S at 2.311, 3 S at 2.344", "bader_charge_e": 0.98}], "cell_ang": [[3.812, 0.0, 0.0], [1.906, 3.301, 0.0], [-0.953, 1.65, 22.077]], "atoms_ang": ["Zn 1.906 1.100 0.266", "S 1.906 1.100 2.598", "Zn 3.812 2.201 3.378", "S 3.812 2.201 5.714", "Zn 1.906 3.301 6.490", "S 1.906 3.301 8.813", "Zn 2.859 1.650 9.935", "S 2.859 1.650 12.209", "Zn 0.953 2.751 13.017", "S 0.953 2.751 15.328", "Zn 2.859 3.851 16.120", "S 2.859 3.851 18.444", "Zn 2.859 1.650 19.229", "S 2.859 1.650 21.559"]}}, "energy_at_the_straight_path's_end_mJ_per_m2": {"r2SCAN": 13.6, "HSE06": 6.5, "PBEsol": 14.1, "LDA": 17.9}, "perfect_crystal_r2SCAN": {"space_group": "F-43m (216)", "unstrained_cell_to_which_the_indices_refer": {"a_ang": 5.39, "b_ang": 5.39, "c_ang": 5.39, "alpha": 90.0, "beta": 90.0, "gamma": 90.0}, "bulk_modulus_at_fixed_shape_and_sites_GPa": 79, "unstrained_gap_eV": 2.71, "atoms": [{"element": "Zn", "neighbours_ang": "4 S at 2.334", "bader_charge_e": 0.98}, {"element": "S", "neighbours_ang": "4 Zn at 2.334", "bader_charge_e": -0.94}]}, "run_times": ["r²SCAN relaxation of the perfect crystal, in the DFT code (2 atoms): 7 s on 8 vCPUs (AMD EPYC).", "a search of paths of slip on the learned potential PET-MAD (8 atoms): 19 s on 16 vCPUs (Intel Xeon).", "r²SCAN single points of the perfect crystal, in the DFT code (14 atoms): 102 s on 8 vCPUs (Intel Xeon).", "r²SCAN relaxations and single points along a slip, in the DFT code, 2 runs (14 atoms): 252 to 1,051 s each on 16 vCPUs (Intel Xeon 6975P-C).", "HSE06 single points on r²SCAN's structures, in the DFT code (14 atoms): 313 s on 16 vCPUs (Intel Xeon 6975P-C).", "PBEsol search for the perfect crystal's volume, in the DFT code (2 atoms): 4 s on 8 vCPUs (AMD EPYC).", "PBEsol single points on r²SCAN's structures, in the DFT code (14 atoms): 100 s on 16 vCPUs (AMD EPYC 9755).", "LDA search for the perfect crystal's volume, in the DFT code (2 atoms): 4 s on 8 vCPUs (AMD EPYC).", "LDA single points on r²SCAN's structures, in the DFT code (14 atoms): 105 s on 16 vCPUs (Intel Xeon 6975P-C)."]}